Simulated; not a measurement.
{"series": "Adsorption of the disubstituted silanes, SiH2X2, on Si(100)-(2×1), with one F on each dimer atom", "what_changes": "the group X", "about": "These values are gathered from the members' own records, and the series may have further members that aren't given here. A pair of members is compared in the methods that have both. The methods disagree on it if two put it in opposite orders, each by more than any stated margin, and it's otherwise too close to tell if one is within that margin. Signs are counted likewise. A percentage is null where the mean size is within the margin. Agreement between methods doesn't show that they're right.", "quantities": [{"quantity": "adsorption energy, in eV", "methods_and_checks": ["Plane-wave PAW DFT, with one adsorbate in a periodic slab's cell. A learned potential proposed the poses, r²SCAN+rVV10 relaxed the best, and the other functionals took its lowest structure, which they relaxed again on metals and left as it was elsewhere, so another form may be lower in them. Each value is for the lowest structure found in which the adsorbate stays whole, counted from the clean slab and the free adsorbate, and is negative for binding. A member that reacted in every start, or in effect in its lowest structure, is missing. Reactions weren't searched for and no barrier was calculated, so a member with no remark on a lower product may be only metastable too. Members can also differ in their cell, as each one's coverage shows, and unlike surfaces in their slab's thickness and in how fully they're ended."], "members": [{"member": "SiH2I2", "note": "0.8 per nm²; no bond to the surface; the search also met a lower product of a reaction, at -0.89 eV in r²SCAN+rVV10; its class is unchecked against measurements", "r²SCAN+rVV10": -0.38, "rev-vdW-DF2": -0.32, "RPBE-D3": -0.27, "HSE06-D3": -0.46, "ωB97M-V": -0.44}, {"member": "SiH2(NEt2)2", "note": "0.4 per nm²; no bond to the surface; its class is unchecked against measurements", "r²SCAN+rVV10": -0.64, "rev-vdW-DF2": -0.54, "RPBE-D3": -0.46, "HSE06-D3": -0.63, "ωB97M-V": -0.69}, {"member": "SiH2(NHtBu)2", "note": "0.4 per nm²; hydrogen-bonded; its class is unchecked against measurements", "r²SCAN+rVV10": -0.63, "rev-vdW-DF2": -0.53, "RPBE-D3": -0.46, "HSE06-D3": -0.63, "ωB97M-V": -0.67}], "agreement": {"margin": 0.05, "all methods": {"on_each_member's_sign": {"agree": 3, "disagree": 0}, "on_each_pair's_order": {"agree": 2, "disagree": 0, "too_close_to_tell": 1}}, "rev-vdW-DF2 against r²SCAN+rVV10": {"on_each_member's_sign": {"agree": 3, "disagree": 0}, "on_each_pair's_order": {"agree": 2, "disagree": 0, "too_close_to_tell": 1}, "mean_difference": 0.0867, "mean_absolute_difference_as_percent_of_the_mean_size": 15.8, "mean_absolute_difference_in_changes_between_members_as_percent_of_their_mean_size": 15.4}, "RPBE-D3 against r²SCAN+rVV10": {"on_each_member's_sign": {"agree": 3, "disagree": 0}, "on_each_pair's_order": {"agree": 2, "disagree": 0, "too_close_to_tell": 1}, "mean_difference": 0.153, "mean_absolute_difference_as_percent_of_the_mean_size": 27.9, "mean_absolute_difference_in_changes_between_members_as_percent_of_their_mean_size": 26.9}, "HSE06-D3 against r²SCAN+rVV10": {"on_each_member's_sign": {"agree": 3, "disagree": 0}, "on_each_pair's_order": {"agree": 2, "disagree": 0, "too_close_to_tell": 1}, "mean_difference": -0.0233, "mean_absolute_difference_as_percent_of_the_mean_size": 5.5, "mean_absolute_difference_in_changes_between_members_as_percent_of_their_mean_size": 34.6}, "ωB97M-V against r²SCAN+rVV10": {"on_each_member's_sign": {"agree": 3, "disagree": 0}, "on_each_pair's_order": {"agree": 2, "disagree": 0, "too_close_to_tell": 1}, "mean_difference": -0.05, "mean_absolute_difference_as_percent_of_the_mean_size": 9.1, "mean_absolute_difference_in_changes_between_members_as_percent_of_their_mean_size": 7.7}}}]}